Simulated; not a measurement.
{"formula": "Ba4TiRu3O12", "space_group": "R-3m", "property": "phonon spectrum", "method": {"name": "harmonic phonons by finite displacements in r²SCAN", "program": "Our DFT code for the forces and phonopy 4.13 for the interpolation, with our own scripts for the force constants and sums", "known_error": "In our tests of r²SCAN, 11 of 136 crystals with a measured structure had an imaginary mode, and in 7 crystals whose lowest mode was at 20i to 73i cm⁻¹, VASP's lay within 9 cm⁻¹ of it."}, "notes": ["The force constants are from frozen waves at 4 distinct wavevectors, on a superlattice that is at least 11 Å across.", "The LO–TO splitting is from Born charges and ε∞ found by perturbation theory in our DFT code with PBEsol+U, on the crystal as relaxed in PBEsol+U, with a U of 3.5 eV on Ru, so the longitudinal modes and the highest frequency are less sure than the rest.", "The zone's boundary is listed only where a wave doubles the cell.", "The dispersion's lines are in the reciprocal axes of the conventional cell, and run from Γ up to the wave that doubles the primitive cell. A point with * is interpolated, which is least sure for the lowest branches, and can make a real mode imaginary. At ζ = 0 the longitudinal modes have their shift for that direction.", "A negative frequency is an imaginary one.", "Wavevectors q are in the reciprocal axes of the conventional cell.", "The remaining notes are on the crystal's structure and ground state.", "r²SCAN can choose the wrong magnetic order, or give one to a crystal that really has none."], "caution": "Some of these results are doubtful; see the notes after them.", "structure": {"cell": {"a": 5.729, "c": 28.514}, "sites": [["Ba", "6c", 0, 0, 0.1262], ["Ba", "6c", 0, 0, 0.289], ["Ti", "3a", 0, 0, 0], ["Ru", "3b", 0, 0, 0.5], ["Ru", "6c", 0, 0, 0.4109], ["O", "18h", 0.1556, 0.8444, 0.4547], ["O", "18h", 0.1645, 0.8355, 0.0391]], "relaxed_in": "r²SCAN", "starting_structure": "a guess, made by putting other elements into another crystal's structure, and relaxing or resizing it with learned potentials"}, "values": {"has_imaginary_modes": true, "most_imaginary_frequency_cm-1": -82, "most_imaginary_at": "Γ", "highest_frequency_cm-1": 749, "optical_frequencies_at_gamma_cm-1": [-82, 85, 85, 85, 89, 89, 100, 106, 114, 114, 114, 132, 132, 135, 143, 143, 155, 155, 207, 207, 234, 236, 236, 238, 244, 264, 283, 283, 300, 301, 301, 324, 324, 341, 359, 359, 386, 386, 395, 424, 424, 430, 433, 433, 460, 479, 493, 493, 500, 500, 551, 551, 570, 570, 631, 645, 748], "frequencies_at_zone_boundary_cm-1": {"q = (0, 1/2, 1)": [-81, 64, 68, 83, 86, 88, 89, 95, 97, 98, 104, 107, 129, 133, 133, 144, 151, 162, 184, 186, 191, 205, 219, 221, 232, 241, 254, 272, 282, 292, 293, 306, 312, 312, 319, 336, 337, 347, 359, 374, 376, 407, 422, 423, 427, 432, 446, 453, 486, 488, 498, 503, 539, 549, 569, 588, 599, 631, 639, 731], "q = (0, 0, 3/2)": [40, 40, 55, 55, 70, 76, 92, 106, 106, 107, 108, 108, 128, 128, 134, 137, 137, 148, 148, 164, 169, 183, 232, 232, 260, 260, 262, 262, 275, 289, 301, 301, 317, 318, 333, 333, 354, 354, 387, 387, 396, 416, 424, 424, 435, 435, 435, 455, 493, 493, 497, 497, 555, 555, 568, 568, 615, 621, 655, 747], "q = (1/2, 0, 1/2)": [62, 71, 77, 82, 86, 88, 97, 99, 100, 102, 102, 112, 131, 139, 139, 150, 159, 164, 193, 205, 215, 222, 231, 233, 248, 248, 255, 272, 289, 290, 292, 298, 324, 332, 337, 339, 339, 356, 362, 364, 386, 409, 413, 423, 434, 436, 437, 443, 451, 470, 501, 505, 541, 550, 568, 590, 597, 630, 652, 731]}, "dispersion_cm-1": {"(ζ, 0, 0)": {"ζ = 0": [-82, 0, 0, 0, 85, 85, 85, 89, 89, 100, 106, 114, 114, 114, 132, 135, 143, 143, 144, 155, 158, 207, 207, 234, 236, 238, 244, 264, 277, 283, 300, 300, 301, 324, 324, 341, 351, 359, 386, 386, 389, 395, 424, 428, 430, 433, 433, 460, 479, 493, 493, 500, 551, 551, 554, 570, 625, 631, 645, 748], "ζ = 3/4*": [52, 58, 66, 78, 80, 91, 95, 97, 98, 108, 108, 110, 124, 132, 138, 139, 152, 156, 169, 176, 189, 211, 217, 227, 244, 249, 261, 276, 283, 287, 296, 311, 312, 323, 328, 329, 348, 355, 377, 384, 388, 399, 422, 423, 431, 435, 439, 454, 480, 481, 499, 504, 553, 554, 555, 568, 611, 624, 653, 740], "ζ = 3/2": [-81, 64, 68, 83, 86, 88, 89, 95, 97, 98, 104, 107, 129, 133, 133, 144, 151, 162, 184, 186, 191, 205, 219, 221, 232, 241, 254, 272, 282, 292, 293, 306, 312, 312, 319, 336, 337, 347, 359, 374, 376, 407, 422, 423, 427, 432, 446, 453, 486, 488, 498, 503, 539, 549, 569, 588, 599, 631, 639, 731]}, "(ζ, ζ, 0)": {"ζ = 0": [-82, 0, 0, 0, 85, 85, 85, 89, 89, 100, 106, 114, 114, 114, 132, 135, 143, 143, 144, 155, 158, 207, 207, 234, 236, 238, 244, 264, 277, 283, 300, 300, 301, 324, 324, 341, 351, 359, 386, 386, 389, 395, 424, 428, 430, 433, 433, 460, 479, 493, 493, 500, 551, 551, 554, 570, 625, 631, 645, 748], "ζ = 1/3*": [62, 70, 78, 84, 88, 92, 94, 96, 100, 100, 107, 109, 115, 137, 146, 151, 167, 177, 191, 193, 202, 208, 210, 221, 239, 250, 267, 273, 277, 283, 301, 304, 320, 324, 334, 336, 336, 346, 362, 375, 384, 392, 409, 423, 429, 439, 442, 447, 449, 493, 500, 511, 538, 548, 552, 598, 616, 616, 646, 729], "ζ = 1/2": [-81, 64, 68, 83, 86, 88, 89, 95, 97, 98, 104, 107, 129, 133, 133, 144, 151, 162, 184, 186, 191, 205, 219, 221, 232, 241, 254, 272, 282, 292, 293, 306, 312, 312, 319, 336, 337, 347, 359, 374, 376, 407, 422, 423, 427, 432, 446, 453, 486, 488, 498, 503, 539, 549, 569, 588, 599, 631, 639, 731]}, "(0, 0, ζ)": {"ζ = 0": [0, 0, 0, 78, 85, 85, 85, 89, 89, 106, 112, 114, 114, 132, 132, 135, 143, 143, 155, 155, 207, 207, 234, 236, 236, 238, 244, 264, 283, 283, 300, 301, 301, 301, 324, 324, 359, 359, 382, 386, 386, 395, 424, 424, 431, 433, 433, 460, 493, 493, 500, 500, 531, 551, 551, 570, 570, 645, 657, 748], "ζ = 3/4*": [21, 21, 52, 71, 71, 78, 86, 99, 99, 106, 112, 112, 119, 130, 130, 144, 144, 146, 146, 146, 202, 207, 220, 220, 244, 244, 261, 277, 277, 296, 297, 300, 300, 317, 329, 329, 357, 357, 386, 386, 392, 404, 424, 424, 432, 434, 434, 458, 493, 493, 499, 499, 553, 553, 558, 569, 569, 644, 655, 749], "ζ = 3/2": [40, 40, 55, 55, 70, 76, 92, 106, 106, 107, 108, 108, 128, 128, 134, 137, 137, 148, 148, 164, 169, 183, 232, 232, 260, 260, 262, 262, 275, 289, 301, 301, 317, 318, 333, 333, 354, 354, 387, 387, 396, 416, 424, 424, 435, 435, 435, 455, 493, 493, 497, 497, 555, 555, 568, 568, 615, 621, 655, 747]}}, "density_of_states": {"bin_width_cm-1": 40, "percent_of_modes": [0, 6, 14, 8, 6, 6, 7, 7, 8, 6, 8, 4, 5, 4, 3, 3, 2, 0, 2], "percent_imaginary": 0.1}, "mean_frequency_cm-1": null, "zero_point_energy_meV_per_atom": null, "vibrational_entropy_J_per_K_mol_atoms": null, "isochoric_heat_capacity_J_per_K_mol_atoms": null}, "ground_state": {"method": "r²SCAN", "program": "our DFT code", "energy_above_hull_meV_per_atom": 3, "magnetic_order": "antiferromagnetic"}, "notes_on_the_results": {"notes": ["There are imaginary modes at 2 of the 4 wavevectors that were calculated. The lowest calculated mode is 82i cm⁻¹ at Γ. It has 42% of its kinetic energy on O, 38% on Ti and 17% on Ba, and moves the atoms mostly along c. Ti moves furthest. So the crystal would distort at 0 K, unless zero-point motion prevents it. Heat can make such a structure stable, which harmonic phonons can't show.", "The optical frequencies at Γ are without the shift of the longitudinal modes, which takes none above the highest.", "The sums over the modes don't count as values, since they need every mode to be real. With every imaginary mode taken as a real one of the same size, the sums over the zone give a mean frequency of 304 cm⁻¹, a zero-point energy of 56.5 meV per atom, and at 298 K an entropy of 23.1 and a heat capacity of 20.3 J/(K·mol of atoms). The lowest gap in the spectrum runs from 511 to 531 cm⁻¹.", "The forces are those of its calculated antiferromagnetic order at 0 K.", "The remaining notes are on the crystal's structure and ground state.", "Without a U, the gap in r²SCAN of a compound with moments on an open d shell can be several times too narrow.", "The ground state leaves out spin–orbit coupling, which is strong on Ru, and can change or remove the moments, and with them the order and any gap."]}, "run_times": {"this_property": ["Our DFT code, r²SCAN single point, 67 runs (spin-polarised): from 44 s (20 atoms, 256 k-points) to 4.5 min (40 atoms, 128 k-points) on 16 vCPUs, summing to 3.3 h.", "Our DFT code, PBEsol+U single point, 6 runs (20 atoms, spin-polarised): from 11 s to 29 s (both of those: 32 k-points) on 4 vCPUs (AMD EPYC), summing to 2.0 min.", "Our DFT code, PBEsol+U single point (20 atoms, 192 k-points, spin-polarised): 57 s on 16 vCPUs (AMD EPYC).", "Our DFT code, PBEsol+U search for the lowest filling of the orbitals, 3 runs (20 atoms, spin-polarised, light settings): from 22 s (15 k-points) to 3.1 min (16 k-points) on 4 vCPUs (AMD EPYC), summing to 5.1 min.", "Our DFT code, PBEsol+U relaxation, 4 runs (20 atoms, spin-polarised): from 40 s (75 k-points, 12 steps) to 98 s (64 k-points, 26 steps) on 16 vCPUs (AMD EPYC), summing to 3.9 min.", "Our DFT code, PBEsol+U single point with band energies, 3 runs (20 atoms, 192 k-points, spin-polarised): from 27 s (bands at 17 k-points) to 48 s (bands at 164 k-points) on 16 vCPUs (AMD EPYC), summing to 2.0 min.", "Our DFT code, PBEsol+U DFPT permittivity and Born charges with their ground state (20 atoms, 192 k-points, further k-points of its own for the field's response, spin-polarised): 11 min on 16 vCPUs (AMD EPYC).", "phonopy, phonon spectrum and thermal properties from given force constants (20 atoms): 15 s on 4 vCPUs (Intel Xeon).", "phonopy, phonon density of states from given force constants (20 atoms): 7 s on 4 vCPUs (Intel Xeon).", "phonopy, phonon dispersion from given force constants (20 atoms): 2 s on 4 vCPUs (Intel Xeon).", "Together these used 59 vCPU-hours."]}}